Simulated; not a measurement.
{"property": "ideal shear strength", "host": "MoP", "host_structure": "WC-type", "load": "shear on (1 0 -1 0) along [-1 2 -1 0]", "series": ["Ideal strengths of WC-type MoP", "The ideal strength of WC-type crystals in shear on (1 0 -1 0) along [-1 2 -1 0]"], "definition": "The crystal's (1 0 -1 0) planes, whose normal is z, are sheared evenly towards [-1 2 -1 0], which is x, with its atoms and the other five stresses relaxed. The ideal strength is the first peak of the true stress against the engineering strain, along a path that keeps the cell's periodicity and the symmetry that the load leaves. It is an upper bound for a crystal with no defects, and real ones usually fail far below it.", "method": "r²SCAN, PBEsol and RPBE each relaxed the crystal and followed its own path, in VASP 6.6.1 (a patched build), in a cell of 2 atoms with 6,859 k-points and Methfessel–Paxton smearing of 0.2 eV. All values are from plane waves to 600 eV and the PAW datasets Mo_sv_GW and P_h. Stresses were corrected for the basis's Pulay stress. An optimiser of ours relaxed whatever the load's symmetry leaves free, until what was left should change the stress by about 1% or 0.02 GPa, though a point, even the peak, can be some 6% high where the crystal is about to give way. The highest point was then nudged, within that symmetry, and relaxed again more tightly. A fall of under 2% or 0.12 GPa isn't counted as a peak. The peak is the highest calculated point, so its strain can be off by half a step, and its stress can be about 2% low. The runs had no spin, and at the highest stress a start from parallel moments found no lower state. r²SCAN's path was tested near its highest stress, and further back if it was unstable there. The test took the phonons by finite displacements (Phonopy), at the 16 wavevectors of a supercell of 32 atoms with 160 k-points, and long waves in every direction from the elastic constants under that stress. It misses instabilities at other wavevectors, and any that has healed by that strain. Wavevectors are in the conventional cell's reciprocal vectors. There is no spin–orbit coupling, zero-point motion or temperature.", "known_errors": "On the cases calculated so far, the main method missed its check against published measurements, most of them taken from abstracts or at second hand: a crystal's lowest limit in shear differed from the stress at an indenter's first pop-in by 38% (1.9 GPa) at the median of 22 crystals, and was the higher in 12, and the order was right in 83% of the pairs whose measurements differ by over 30%. In a sample of cases, a finer k-mesh with less smearing moved most peaks by under 1%, but several metals' by up to 7%. Where a curve pauses, the mesh can also decide whether that pause counts as the first peak, and so change the value severalfold. Single points in a second code, our DFT code, on the same structures gave most peak stresses within 2%, and all over 1 GPa within 6%. A metal's first slope is less certain than its peak. ", "peak_stress_GPa": {"r2SCAN": 17.2, "PBEsol": 15.4, "RPBE": 14.5}, "agreement": "The methods span 2.7 GPa, or 17% of their mean size.", "strain_at_the_peak_percent": {"r2SCAN": 21.0, "PBEsol": 19.6, "RPBE": 21.0}, "how_the_path_ends": {"r2SCAN, PBEsol and RPBE": "The stress passes through a smooth peak."}, "earlier_instability": "In r²SCAN no tested phonon or long wave is clearly unstable at a strain of 21.0%, where the stress is 100% of its highest.", "peak_stress_over_modulus_under_this_load_r2SCAN": 0.141, "unstrained_crystal": {"space_group": "P-6m2 (187)", "conventional_cell_to_which_the_indices_refer": {"r2SCAN": {"a_ang": 3.235, "c_ang": 3.182, "gamma": 120.0}, "PBEsol": {"a_ang": 3.207, "c_ang": 3.175, "gamma": 120.0}, "RPBE": {"a_ang": 3.256, "c_ang": 3.206, "gamma": 120.0}}, "modulus_under_this_load_from_the_elastic_constants_r2SCAN_GPa": 122, "the_same_from_a_parabola_through_the_path's_first_three_points_r2SCAN_GPa": 122, "structure_r2SCAN": {"cell_ang": [[-1.618, 0.0, 2.802], [3.235, 0.0, 0.0], [0.0, 3.182, 0.0]], "atoms_ang": ["Mo 0.000 0.000 0.000", "P 1.618 1.591 0.934"]}}, "path_r2SCAN": {"columns": ["strain_percent", "stress_GPa", "energy_meV_per_atom", "volume_change_percent", "strain_along_z_percent", "the_Mo–P_bond_that_stretches_most_ang"], "rows": ["0.0 | 0.0 | 0.0 | 0.0 | 0.0 | 2.453", "1.4 | 1.7 | 1.1 | 0.0 | 0.0 | 2.458", "3.5 | 4.21 | 6.7 | 0.0 | 0.1 | 2.464", "7.0 | 8.15 | 26.3 | 0.1 | 0.4 | 2.475", "10.5 | 11.6 | 57.6 | 0.3 | 0.9 | 2.486", "14.0 | 14.4 | 98.8 | 0.4 | 1.6 | 2.497", "17.5 | 16.4 | 147.6 | 0.5 | 2.3 | 2.507", "21.0 | 17.2 | 200.7 | 0.6 | 3.3 | 2.517", "22.8 | 17.1 | 227.6 | 0.6 | 3.8 | 2.522", "24.5 | 16.4 | 253.7 | 0.6 | 4.4 | 2.526"]}, "tests_of_stability_r2SCAN": {"columns": ["strain_percent", "lowest_phonon", "stiffness_of_the_softest_long_wave_GPa"], "rows": ["21.0 | 1.35 THz at q = (0, 0.5, 0) | 9.2"]}, "path_PBEsol_strain_percent_and_stress_GPa": "0.0 0.0; 1.4 1.64; 3.5 4.05; 7.0 7.81; 10.5 11.0; 14.0 13.6; 17.5 15.1; 19.6 15.4; 21.0 15.3; 22.8 14.7; 24.5 13.8", "path_RPBE_strain_percent_and_stress_GPa": "0.0 0.0; 1.4 1.51; 3.5 3.73; 7.0 7.22; 10.5 10.2; 14.0 12.6; 17.5 14.2; 21.0 14.5; 22.8 14.1; 24.5 13.5", "at_the_highest_stress_r2SCAN": {"space_group": "Pm (6)", "stresses_xx_yy_zz_yz_xz_xy_GPa_tension_positive": [0.03, -0.01, 0.01, 0.0, 17.2, 0.0], "bonds_in_the_cell_with_their_lengths_unstrained_and_here_ang": ["2 Mo–P: 2.45 to 2.52", "2 Mo–P: 2.45 to 2.50", "2 Mo–P: 2.45 to 2.40"], "structure": {"cell_ang": [[-1.01, 0.0, 2.894], [3.196, 0.0, 0.0], [0.0, 3.137, 0.0]], "atoms_ang": ["Mo 0.054 0.000 -0.027", "P 1.740 1.569 0.991"]}}, "run_times": ["r²SCAN relaxation of the crystal, in VASP (2 atoms): 199 s on 16 vCPUs (Intel Xeon).", "r²SCAN relaxations along the path, in VASP, 2 runs (2 atoms): 800 to 1,264 s each on 16 vCPUs (AMD EPYC).", "r²SCAN single point at the peak, and a trial of moments, in VASP (2 atoms): 678 s on 16 vCPUs (AMD EPYC).", "r²SCAN phonons and stiffness of the unstrained crystal, in VASP (32 atoms): 6,111 s on 32 vCPUs (AMD EPYC).", "r²SCAN phonons and stiffness of the strained crystal, in VASP (32 atoms): 13,426 s on 32 vCPUs (AMD EPYC).", "PBEsol relaxation of the crystal, in VASP (2 atoms): 52 s on 16 vCPUs (AMD EPYC).", "PBEsol relaxations along the path, in VASP (2 atoms): 785 s on 16 vCPUs (AMD EPYC).", "RPBE relaxation of the crystal, in VASP (2 atoms): 52 s on 16 vCPUs (AMD EPYC).", "RPBE relaxations along the path, in VASP (2 atoms): 750 s on 16 vCPUs (AMD EPYC)."]}